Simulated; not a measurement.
{"property": "segregation of a dopant, solute or vacancy to a planar fault", "host": "GaSb", "host_structure": "zinc-blende", "fault": "coherent twin boundary on (1 1 1)", "guest": "Fe on a site of Ga, neutral", "series": ["Guests on sites of Ga at the coherent twin boundary on (1 1 1) in zinc-blende GaSb"], "definition": "A segregation energy is that of the cell with the guest at a site, less that with it at the reference, 8.4 Å from the fault's middle. A negative one means that the fault binds the guest. The twin is a rotated one, which keeps the crystal's polarity. The record is for this charge alone, which needn't be the stable one.", "method": "r²SCAN, with plane waves and PAW, in a fixed periodic cell of 240 sites, in which the faults lie 18 Å apart and the guest 15.0 Å from its images. The learned potential PET-MAD, which knows no charge, relaxed 20 starts, with the guest or its neighbours pushed off each site. r²SCAN relaxed every atom, from each ideal site, shaken and without symmetry. The plane waves faded out smoothly about a cutoff of 510 eV, with Gaussian smearing of 0.01 eV, and energies are taken to zero width. The k-mesh was 2×2×1, shifted off Γ. The DFT code's search for lower electronic states ran on each final structure, and included magnetic ones. HSE06 and PBEsol repeated the main sites as single points on r²SCAN's structures, at 390 and 390 eV. The structures were scaled by 0.997 for PBEsol, which brings the pure host to that functional's own volume. There is no spin–orbit coupling, and no vibration or temperature. Neighbours are listed out to 3.24 Å, or to 1.22 times the nearest one's distance if that is more.", "known_errors": "No segregation energy has been checked against a measurement. Wider or longer cells moved ten guests' energies by 0.003 eV (3%) on average, and at most by 0.019. A search with about three times the starts, and harder shakes, changed one of 32 cases drawn at random by over 0.01 eV: an interstitial H, by 0.08. None of those guests had a lone pair.", "doubts": ["Some of these results are doubtful; see the notes after them."], "segregation_energy_on_the_site_nearest_the_fault's_middle_eV": {"r2SCAN": -0.028, "HSE06": -0.017, "PBEsol": -0.026}, "agreement": "The methods agree on the sign. They span 0.011, or 46% of their mean size.", "sites": [{"height_ang": -1.34, "segregation_energy_eV": {"r2SCAN": -0.028, "HSE06": -0.017, "PBEsol": -0.026}, "r2SCAN": {"without_the_guest": {"stacking": "hexagonal", "neighbours_ang": "3 Sb at 2.657, 1 Sb at 2.672", "bader_charge_e": 0.38}, "neighbours_ang": "4 Sb at 2.622", "move_off_the_site_ang": 0.01, "bader_charge_e": 0.55, "moment_muB": 3.58, "gap_on_a_mesh_that_misses_the_band_edges_eV": 0.43}}, {"height_ang": 2.22, "segregation_energy_eV": {"r2SCAN": -0.011, "HSE06": -0.02, "PBEsol": -0.022}, "r2SCAN": {"without_the_guest": {"stacking": "cubic", "neighbours_ang": "4 Sb at 2.655", "bader_charge_e": 0.38}, "neighbours_ang": "4 Sb at 2.621", "move_off_the_site_ang": 0.01, "bader_charge_e": 0.56, "moment_muB": 3.58, "gap_on_a_mesh_that_misses_the_band_edges_eV": 0.44}}, {"height_ang": -4.88, "segregation_energy_eV": {"r2SCAN": -0.004}, "r2SCAN": {"without_the_guest": {"stacking": "cubic", "neighbours_ang": "4 Sb at 2.655", "bader_charge_e": 0.38}, "neighbours_ang": "1 Sb at 2.613, 3 Sb at 2.619", "move_off_the_site_ang": 0.0, "bader_charge_e": 0.55, "moment_muB": 3.58, "gap_on_a_mesh_that_misses_the_band_edges_eV": 0.44}}, {"height_ang": 5.76, "segregation_energy_eV": {"r2SCAN": 0.003}, "r2SCAN": {"without_the_guest": {"stacking": "cubic", "neighbours_ang": "4 Sb at 2.655", "bader_charge_e": 0.38}, "neighbours_ang": "4 Sb at 2.619", "move_off_the_site_ang": 0.0, "bader_charge_e": 0.55, "moment_muB": 3.58, "gap_on_a_mesh_that_misses_the_band_edges_eV": 0.44}}, {"height_ang": -8.42, "role": "the reference", "stands_at_eV": 0.0, "r2SCAN": {"without_the_guest": {"stacking": "cubic", "neighbours_ang": "4 Sb at 2.655", "bader_charge_e": 0.38}, "neighbours_ang": "4 Sb at 2.619", "move_off_the_site_ang": 0.0, "bader_charge_e": 0.55, "moment_muB": 3.58, "gap_on_a_mesh_that_misses_the_band_edges_eV": 0.44}}], "change_in_the_fault's_energy_for_each_percent_of_those_sites_mJ_per_m2": {"about": "It's an estimate for dilute guests spread at random, with no segregation. One part sums the energies on the 3 atomic planes of Ga nearest the fault, and is uncertain by about 0.1, from the reference alone. The other is from the fault's own stress, as each per cent changes the lattice by −0.01%, taken as alike along all axes.", "r2SCAN": -0.5, "its_parts": {"from_the_sites": -0.4, "from_the_lattice": 0.0}}, "relaxation_volume_at_the_reference_from_the_cell's_pressure_r2SCAN_ang3": -1.8, "clean_fault_r2SCAN": {"energy_mJ_per_m2": 21.5, "expansion_along_the_normal_ang": 0.014, "volume_for_each_site_ang3": 28.85}, "perfect_crystal_r2SCAN": {"space_group": "F-43m (216)", "unstrained_cell_to_which_the_indices_refer": {"a_ang": 6.132, "b_ang": 6.132, "c_ang": 6.132, "alpha": 90.0, "beta": 90.0, "gamma": 90.0}, "bulk_modulus_at_fixed_shape_and_sites_GPa": 54, "unstrained_gap_eV": 0.42}, "structures_r2SCAN": {"about": "The atoms are those nearest the guest, in Å from it, with z along the fault's normal.", "cell_ang": [[13.009, -7.511, 0.0], [0.0, 15.021, 0.0], [0.0, 0.0, 35.433]], "at_a_height_of_-1.34_ang": ["Fe 0.000 0.000 0.000", "Sb -0.001 -0.001 2.619", "Sb -0.001 -2.467 -0.887", "Sb -2.137 1.233 -0.887", "Sb 2.137 1.234 -0.887", "Ga 2.158 -3.754 -0.015", "Ga -2.172 3.746 -0.015", "Ga 2.172 3.747 -0.015", "Ga 4.331 0.007 -0.015", "Ga -2.159 -3.755 -0.015", "Ga -4.331 0.007 -0.015", "Ga 2.158 1.246 3.553", "Ga -2.173 1.254 -3.542", "Ga 2.173 1.254 -3.542", "Ga 0.000 -2.509 -3.542", "Ga -0.001 -2.494 3.553", "Ga -2.160 1.245 3.553"], "at_the_reference": ["Fe 0.000 0.000 0.000", "Sb 0.001 0.001 2.617", "Sb 2.140 1.235 -0.869", "Sb 0.000 -2.470 -0.870", "Sb -2.139 1.235 -0.870", "Ga 2.173 1.254 -3.527", "Ga 0.001 -2.508 -3.528", "Ga -2.171 1.254 -3.527", "Ga -2.158 -1.245 3.541", "Ga -2.159 -3.755 -0.002", "Ga 2.161 -1.246 3.541", "Ga 0.001 2.494 3.541", "Ga 2.174 3.748 -0.002", "Ga 2.160 -3.755 -0.003", "Ga -4.332 0.008 -0.003", "Ga -2.172 3.748 -0.002", "Ga 4.333 0.008 -0.002"]}, "notes_on_the_results": {"doubts": ["In HSE06 the DFT code warned of gap_may_close. That is a numerical caution on a cell with little or no gap, and not a finding."]}, "run_times": ["r²SCAN relaxation of the perfect crystal, in the DFT code (2 atoms): 9 s on 8 vCPUs (AMD EPYC).", "r²SCAN relaxation of a fault, with single points of it and of the perfect crystal, in the DFT code (20 atoms): 244 s on 16 vCPUs (Intel Xeon).", "a search of a guest's sites and forms on the learned potential PET-MAD (240 atoms): 78 s on 16 vCPUs (AMD EPYC).", "r²SCAN runs of the wide cell without a guest, in the DFT code, 2 runs (240 atoms): 285 to 748 s each on 16 vCPUs (Intel Xeon).", "r²SCAN relaxation and single point of a guest at one site, in the DFT code, 5 runs (240 atoms): 110 to 114 s each on one H100.", "HSE06 single points on r²SCAN's structures, in the DFT code (240 atoms): 1,100 s on one H100.", "PBEsol search for the perfect crystal's volume, in the DFT code (2 atoms): 5 s on 8 vCPUs (AMD EPYC).", "PBEsol single points on r²SCAN's structures, in the DFT code, 3 runs (240 atoms): 56 to 72 s each on one H100."]}